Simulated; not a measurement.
{"reaction": "NbI5 + SiCl4 → NbClI4 + SiCl3I", "what": "Exchange of ligands in the gas: I on Nb changes places with Cl on the Si of SiCl4.", "about": "One reaction of two uncharged molecules in the gas. The first is a precursor for atomic layer or chemical vapour deposition, a fragment of one or the product of its earlier exchanges, and the other a co-reactant, etchant, by-product or radical that it may meet. Such reactions run where doses overlap, and are only analogues of those on a surface. The reaction was listed by rule, so the same pair may react faster in another way, and its molecules may never have been made. Each is taken as a monomer, though some, such as BH3 and many of Al's, dimerise. Formulas show which atoms are joined, and no multiple bonds.", "method": {"program": "PySCF 2.15.1, in Gaussian basis sets with density fitting. Elements beyond Kr have scalar-relativistic core potentials, and lighter ones no relativity.", "search": "The learned potential OrbMol-v2 searched each molecule's shapes, conformers and spins. It sought the path from random guesses with the bonds half made, and by drawing the free molecules together, and followed each saddle down on both sides. Isomers of one complex are taken to interconvert freely.", "structures": "The lowest few forms of each molecule and the lowest path's saddles were relaxed in ωB97X-D3(BJ), in def2-TZVP with def2-SVP on C and H. So were that path's intermediates, and the reactants' complex and the deepest one where the potential binds them by over 34 kJ/mol, in one whole spin. That functional also gave the harmonic vibrations (by finite differences), the dipoles, the Mayer bond orders and the Hirshfeld charges, whose free atoms are spherical, spin-restricted Hartree–Fock ones.", "energies": "Single points on those structures in def2-TZVPD, with no counterpoise correction. ωB97M-V is the main method, and each molecule has the spin that is lowest in it. Open shells are unrestricted, and so is a singlet saddle, pair's complex or molecule with a partly filled d shell, where ωB97X-D3(BJ) finds that lower. Those states were tested for stability only in that functional, from which the others start. The d⁰ molecules of Cr, Ru and Os were tested too, unless a doubt says otherwise, but are taken as open shells only where all four functionals prefer that by 8 kJ/mol or more, since exact exchange favours it. Other singlet molecules are restricted and untested. r²SCAN has no exact exchange, and usually puts barriers too low. Spin–orbit coupling is left out, but for the levels of free O, OH and halogen atoms, which are from separate first-order PBE0 runs in our DFT code.", "CCSD(T)": "On restricted Hartree–Fock orbitals with a frozen core, in def2-TZVPP, plus MP2's change on going to def2-QZVPP. It isn't extrapolated to a complete basis. Transition metals' outer s and p shells, and the d shells of Ga to Br and In to I, are correlated in these valence bases with no counterpoise correction, which overbinds their saddles and complexes (by up to 26 kJ/mol, or 39%, in a few tests in MP2).", "thermal_terms": "Ideal gases at 1 bar, of rigid rotors with unscaled harmonic vibrations, each in one conformer. The entropy of modes under about 100 cm⁻¹ is damped by Grimme's formula. All the methods share these terms.", "rates": "Transition-state theory from the free reactants over each saddle, with Eckart's tunnelling. That is in series with their meeting, as hard spheres 5 Å across, and with the products' parting, by detailed balance with such a meeting (or for a single product, with its falling apart at kT/h). They're forward rates, in the limit of high pressure, with any complex in a steady state. An error of 10 kJ/mol changes one eightfold at 300 °C. The shared entropies' error can be tenfold too, and isn't in the spread."}, "known_errors": ["Against measurements on small molecules, ωB97M-V missed three of our five marks. Its reaction enthalpies are off by 7 kJ/mol on average (8%) in 27 cases with no transition metal, which passed, and by 20 (24%) in 14 with one, which missed. Its 16 rates of abstraction are off threefold on average, which passed. Its 12 other rates are off twentyfold, and their changes between like cases by 106%, which missed. The worst are its only two of transition metals: Ti(NMe2)4 with NH3 is ten million times too slow, for no known reason, and Fe(CO)4 with H2, which changes spin, 20,000 times too fast. Its 20 activation energies are off by 7 kJ/mol (42%), which missed. In that order CCSD(T), which lacks that Ti case, is off by 6%, 16%, elevenfold, eightfold and 21%. Four more cases have no calculated rate. Nearly all the rates are of silanes and germanes, and none is of Mo, W, Ru, Rh or Ir, nor of an exchange between centres, a silylation, an addition to an oxo or a transfer of O.", "In 47 random cases with a rate, most of them small, a separate search from other random starts gave one over ten times higher in 1 (2%), by 300,000 times, and over ten times lower in 2.", "DFT refines only the potential's lowest saddle for a stage, unless that fails. "], "molecules": {"NbI5": {"spin": "singlet", "reacting_bonds": ["Nb–I 2.60 Å, order 1.27"], "charges_e": ["Nb +0.46"], "dipole_D": 0.14, "symmetry_number": 6}, "SiCl4": {"spin": "singlet", "reacting_bonds": ["Si–Cl 2.02 Å, order 1.25"], "charges_e": ["Si +0.34"], "dipole_D": 0.01, "symmetry_number": 12}, "NbClI4": {"spin": "singlet", "reacting_bonds": ["Nb–Cl 2.30 Å, order 1.17"], "charges_e": ["Nb +0.51"], "dipole_D": 0.42, "symmetry_number": 3}, "SiCl3I": {"spin": "singlet", "reacting_bonds": ["Si–I 2.39 Å, order 1.24"], "charges_e": ["Si +0.29"], "dipole_D": 0.48, "symmetry_number": 3}}, "reaction_enthalpy_at_298_K_kJ_mol": {"ωB97M-V": 7.9, "PW6B95-D3(BJ)": 14.6, "PBE0-D3(BJ)": 11.2, "r²SCAN-D4": 8.0, "CCSD(T)": 17.4, "range": "9.5 kJ/mol, 80% of their mean size", "signs": "agree"}, "of_which_zero_point_kJ_mol": -0.4, "reaction_entropy_at_298_K_J_mol_K": 20.6, "ωB97M-V_reaction_free_energy_at_1_bar_kJ_mol": {"100 °C": 0.0, "200 °C": -2.3, "300 °C": -4.8, "400 °C": -7.3}, "paths": [{"whole_spin": "singlet", "tries": 192, "path": "The lowest found. A lower one may exist.", "stages": [{"saddle_between": "the reactants' complex and the products' complex, by descents in DFT", "imaginary_mode_cm-1": "59i", "enthalpy_over_the_free_reactants_at_298_K_kJ_mol": {"ωB97M-V": 97.3, "PW6B95-D3(BJ)": 80.0, "PBE0-D3(BJ)": 85.2, "r²SCAN-D4": 103.7, "range": "23.7 kJ/mol, 26% of their mean size", "signs": "agree"}, "of_which_zero_point_kJ_mol": 1.4, "entropy_at_298_K_J_mol_K": -183.6, "parting": ["Nb–I 2.82 Å, order 0.77", "Si–Cl 2.26 Å, order 0.75"], "forming": ["Nb–Cl 2.61 Å, order 0.56", "Si–I 2.66 Å, order 0.73"], "charge_on_the_first_reactants_atoms_e": 0.15, "structure_Å": "Nb 0.00 0.00 0.00; I 0.84 -0.40 -2.66; I -1.01 1.26 2.03; I 2.42 0.95 0.35; I 0.62 -2.39 0.73; I -2.36 -0.72 -0.95; Cl -0.45 2.21 -1.31; Si 0.51 2.15 -3.36; Cl 0.59 1.43 -5.30; Cl 2.36 2.85 -2.90; Cl -0.69 3.77 -3.82"}]}], "rates": {"°C": [100, 200, 300, 400], "log10_rate_constant_cm3_per_molecule_and_s": {"ωB97M-V": [-29.7, -26.7, -24.8, -23.4], "PW6B95-D3(BJ)": [-27.3, -24.8, -23.2, -22.0], "PBE0-D3(BJ)": [-28.0, -25.4, -23.7, -22.4], "r²SCAN-D4": [-30.6, -27.5, -25.4, -23.9], "range": [3.3, 2.7, 2.2, 1.9]}, "ωB97M-V_log10_chance_per_collision": [-20.0, -17.1, -15.1, -13.8], "ωB97M-V_limited_at_300_°C_by": "a saddle", "ωB97M-V_tunnelling_factor_at_the_highest_saddle": [1.0, 1.0, 1.0, 1.0]}, "run_times": ["search over shapes, conformers and spins, with the learned potential OrbMol-v2, 4 runs (5 to 6 atoms): 10 to 25 s each on 4 vCPUs (AMD EPYC, Intel Xeon).", "ωB97X-D3(BJ) relaxations and vibrations, and single points in four functionals, in PySCF, 4 runs (5 to 6 atoms): 105 to 2,190 s each on 8 vCPUs (AMD EPYC, Intel Xeon).", "search for a reaction's path, with the learned potential OrbMol-v2, 2 runs (11 atoms): 156 to 384 s each on 16 vCPUs (AMD EPYC).", "ωB97X-D3(BJ) saddle search and vibrations, and single points in four functionals, in PySCF (11 atoms): 15,208 s on 32 vCPUs (AMD EPYC).", "CCSD(T) in a triple-zeta basis, and MP2 in that and a quadruple-zeta one, in PySCF (6 atoms): 2,899 s on 32 vCPUs (AMD EPYC).", "CCSD(T) in a triple-zeta basis, and MP2 in that and a quadruple-zeta one, in PySCF, 2 runs (5 atoms): 164 to 537 s each on 8 vCPUs (AMD EPYC).", "CCSD(T) in a triple-zeta basis, and MP2 in that and a quadruple-zeta one, in PySCF (6 atoms): 3,203 s on 16 vCPUs (AMD EPYC)."]}